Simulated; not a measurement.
{"material": "C2/c LuNbO₄(010) on Fdd2 Sr₃P₄(010)", "family": "junctions of semiconductors and insulators", "design": {"substrate": "Sr3P4", "film": "LuNbO4", "fit": 1}, "method": "One abrupt interface between two stoichiometric slabs in vacuum, at 0 K, with the film strained to the substrate. Indices are on the axes of each space group's standard setting. Each crystal was relaxed beforehand in r²SCAN+rVV10 in VASP. The learned potential PET-MAD ranked its faces and endings, and with D3 chose the arrangement, and but for magnetic metals and some other magnets set the film's thinning and inner displacements and each slab's far face, which DFT holds as they are. r²SCAN+rVV10 in our DFT code (PAW, 480 eV, dipole correction) relaxed up to 6 Å on each side of the interface, and the same atoms of each slab alone, for up to three pairs of endings. The values are those of the pair with the highest work of separation less the cost of its two cuts, which is the potential's less what the bare slabs gain in DFT. Band edges are those of the unstrained bulk crystals in HSE06, plus any spin–orbit shift from r²SCAN in VASP, lined up by the atoms' potentials in each slab's middle, and followed to the interface along any field there.", "check_against_measurements": {"summary": "The valence offsets were compared with published measurements on 103 pairs, whatever face was measured, and the conduction offsets on 40, many of them derived from measured gaps. They were 0.91 and 0.93 eV off (root mean square). Half of the valence offsets were within 0.38 eV, but 19 missed by over 1 eV, and the worst by 3.9 eV. Sorted afterwards, those with a face that is said to be made neutral by a partly filled plane, or with a warning of a field, did no better than predicting no change, and those with a gap of over 6 eV were about 1.2 eV off. The work and the dipole are unchecked. About a fifth of the library was added after this comparison: most of its magnets, ordered alloys and semimetals, every crystal of over 24 atoms, and those with Pr, Nd or a noble gas.", "properties": {"valence offset": {"bar": "missed, with a mean error in a change of 0.92 eV, against a bar of 0.35 and 1.76 for predicting no change", "least_change_taken_as_resolved": "0.95 eV"}, "conduction offset": {"bar": "missed, with a mean error in a change of 0.70 eV, against a bar of 0.35 and 1.42 for predicting no change", "least_change_taken_as_resolved": "0.95 eV"}}}, "known_limit": "Where our DFT code holds a lanthanide's 4f shell in the core, it uses pslibrary's PAW files with an added f projector. That projector was set by agreement with VASP, so a repeat in VASP isn't wholly independent. Our DFT code often warns that a k-mesh, which is shifted off Γ, lacks the crystal's symmetry. For 107 bulk crystals with that warning, the HSE06 gaps were within 0.1 eV of VASP's. Its effect on the slabs is untested.", "warnings": ["The 4f electrons of Lu are held in the core, as for a trivalent atom, by pslibrary's PAW files with an added f projector that was set by agreement with VASP.", "Nothing tests how far the two crystals would react in time, or whether this interface could be grown. Other faces, endings or oxygen contents can give very different values."], "caution": "Some of these results are doubtful; see the notes after them.", "substrate": {"formula": "Sr3P4", "space_group": "Fdd2", "lattice_lengths_A": [14.271, 17.356, 5.837], "face": "(010)", "cells_in_the_ending": 1, "outer_planes_before_relaxing": "SrP, SrP₂ at 1.4 Å, SrP at 2.8 Å", "on_the_relaxed_bare_face": "each element's outermost atom lies at a depth of 0.0 Å for Sr and 0.0 Å for P", "hse06_gap_eV": 1.5, "r2scan_rvv10_gap_without_spin_orbit_coupling_eV": 1.08, "spin_orbit_coupling_included": true, "bare_ionisation_energy_eV": 3.76, "bare_electron_affinity_eV": 2.26}, "film": {"formula": "LuNbO4", "space_group": "C2/c", "lattice_lengths_A": [6.954, 10.71, 5.019], "face": "(010)", "cells_in_the_ending": 1, "outer_planes_before_relaxing": "O₂, LuNb at 1.0 Å, O₂ at 1.9 Å, O₂ at 2.6 Å", "on_the_relaxed_bare_face": "each element's outermost atom lies at a depth of 0.0 Å for O, 1.0 Å for Nb and 1.0 Å for Lu", "note": "The lattice lengths are the unstrained crystal's, and the bare levels the strained film's.", "hse06_gap_eV": 5.2, "r2scan_rvv10_gap_without_spin_orbit_coupling_eV": 4.1, "spin_orbit_coupling_included": true, "bare_ionisation_energy_eV": 8.72, "bare_electron_affinity_eV": 3.52}, "fit": "3 cells of LuNbO₄(010) on 2 of Sr₃P₄(010), with [102] along [101], in 83.3 Å² and 228 atoms; the film is strained by +4.9% and +2.4% in the plane and −2.1% along its normal", "values": {"valence_offset_eV": -4.28, "conduction_offset_eV": -0.58, "work_of_separation_J_per_m2": 0.79, "shortest_distance_across_A": 2.46, "interface_dipole_eV": 0.67, "alignment": "staggered (type II), with the lower conduction edge in LuNbO₄ and the higher valence edge in Sr₃P₄"}, "standard_errors": {}, "definitions": {"valence_offset_eV": "The film's valence edge less the substrate's.", "conduction_offset_eV": "The film's conduction edge less the substrate's.", "work_of_separation_J_per_m2": "The energy to part the interface into two relaxed slabs, with the film still strained.", "shortest_distance_across_A": "The shortest distance between an atom of the substrate and one of the film.", "interface_dipole_eV": "How far joining raises the film's levels against the substrate's, from where a common vacuum level puts them."}, "search": ["the learned potential PET-MAD, with D3's dispersion, relaxed 32 placings, and has a work of separation of 1.00 J/m² for this one", "Sr₃P₄ ends, before relaxing and in one cell of its face, in SrP, SrP₂ at 1.4 Å, SrP at 2.8 Å", "LuNbO₄ ends, before relaxing and in one cell of its face, in O₂, LuNb at 1.0 Å, O₂ at 1.9 Å, O₂ at 2.6 Å"], "other_endings": [], "bonding": "shortest distance across 2.46 Å (O–Sr, the film's atom first); contacts within 1.17 times their covalent radii and 0.7 Å of both atoms' shortest: O–Sr 6.0 per nm² at 2.46–2.82 Å, Lu–P 2.4 per nm² at 2.79–3.31 Å", "structure": {"cell_A": [[2.919, 7.136, 0.0], [-8.756, 7.136, 0.0], [0.0, 0.0, 60.48]], "symbols": "Sr P P Sr P P Sr Sr P P Sr P P Sr Sr P P Sr P P Sr Sr P P Sr P P Sr Sr P P Sr P P Sr Sr P P Sr P P Sr Sr P P Sr P P Sr Sr P P Sr P P Sr Sr P P Sr P P Sr Sr P P Sr P P Sr Sr P P Sr P P Sr Sr P P Sr P P Sr O O Lu Nb O O O O Nb Lu O O O O Lu Nb O O O O Nb Lu O O O O Lu Nb O O O O Nb Lu O O O O Lu Nb O O O O Nb Lu O O O O Lu Nb O O O O Nb Lu O O O O Lu Nb O O O O Nb Lu O O O O Lu Nb O O O O Nb Lu O O O O Lu Nb O O O O Nb Lu O O O O Lu Nb O O O O Nb Lu O O O O Lu Nb O O O O Nb Lu O O O O Lu Nb O O O O Nb Lu O O O O Lu Nb O O O O Nb Lu O O", "substrate_atoms": 84, "positions_from_the_learned_potential_A": [[-0.11, 0.2, 7.02], [-5.95, 8.42, 7.0], [-7.28, 9.61, 8.31], [-4.4, 10.61, 8.5], [1.49, 4.75, 8.21], [-5.9, 12.97, 9.65], [-0.03, 7.07, 9.76], [-7.28, 10.68, 11.25], [-4.42, 9.38, 11.35], [-5.85, 8.29, 12.66], [-2.94, 7.14, 12.68], [-0.01, 5.98, 12.7], [1.4, 4.88, 14.02], [-1.45, 3.6, 14.1], [-5.83, 7.17, 15.6], [-0.06, 1.31, 15.68], [-4.39, 9.55, 17.0], [1.44, 3.57, 17.02], [-1.47, 4.72, 17.04], [-0.06, 5.83, 18.36], [-5.83, 14.24, 18.44], [-4.37, 10.67, 19.94], [-7.35, 9.39, 20.02], [-0.01, 1.15, 21.34], [-5.86, 7.14, 21.36], [-5.85, 13.12, 21.38], [-1.51, 4.88, 22.7], [1.47, 3.6, 22.78], [0.01, 0.03, 24.28], [-5.89, 8.44, 24.36], [-7.31, 9.55, 25.68], [-4.4, 10.7, 25.7], [1.45, 4.72, 25.72], [-5.9, 12.95, 27.03], [0.01, 7.13, 27.14], [-7.28, 10.72, 28.63], [-4.34, 9.32, 28.71], [-5.74, 8.38, 30.16], [-2.9, 7.34, 30.75], [-0.07, 6.15, 29.93], [1.28, 5.07, 31.3], [-1.58, 3.94, 31.35], [-3.03, 7.34, 7.02], [-0.11, 8.42, 7.0], [-1.44, 9.61, 8.31], [-1.49, 3.48, 8.5], [-4.35, 4.75, 8.21], [-2.98, 5.84, 9.65], [-5.87, 7.07, 9.76], [-1.44, 10.68, 11.25], [-1.51, 2.25, 11.35], [-0.01, 8.29, 12.66], [2.9, 7.14, 12.68], [-5.85, 5.98, 12.7], [-4.43, 4.88, 14.02], [-4.37, 10.74, 14.1], [0.01, 7.17, 15.6], [-2.97, 8.44, 15.68], [-1.47, 2.42, 17.0], [-1.48, 10.7, 17.02], [-4.39, 11.85, 17.04], [-5.89, 5.83, 18.36], [-2.91, 7.1, 18.44], [-1.45, 3.54, 19.94], [-1.51, 9.39, 20.02], [-2.93, 8.29, 21.34], [-0.02, 7.14, 21.36], [-2.93, 5.98, 21.38], [-4.43, 12.01, 22.7], [-4.37, 3.6, 22.78], [-2.91, 7.17, 24.28], [-0.06, 8.44, 24.36], [-1.47, 9.55, 25.68], [-1.48, 3.57, 25.7], [-4.39, 4.72, 25.72], [-3.0, 5.81, 27.02], [-5.84, 7.1, 27.22], [-1.42, 10.66, 28.58], [-1.38, 2.26, 28.71], [0.02, 8.38, 30.01], [0.04, 0.34, 30.68], [-5.84, 6.13, 30.2], [-4.39, 4.8, 31.24], [-4.49, 10.99, 31.24], [0.39, 3.43, 53.48], [-3.52, 4.72, 53.48], [-1.56, 4.07, 52.47], [-4.97, 5.26, 52.5], [-0.83, 6.0, 51.69], [-4.23, 6.9, 51.69], [-3.17, 4.48, 50.86], [0.05, 3.67, 50.86], [-1.07, 10.02, 50.12], [-2.53, 6.45, 49.89], [-4.67, 6.8, 49.03], [-0.39, 6.1, 49.04], [-2.8, 4.89, 48.21], [-2.26, 8.02, 48.21], [-4.96, 5.26, 47.31], [-1.56, 4.07, 47.1], [-2.35, 2.48, 46.29], [-0.77, 5.67, 46.3], [-1.74, 8.05, 45.64], [-3.32, 4.85, 45.64], [-2.53, 6.45, 44.84], [-1.07, 10.02, 44.63], [-1.29, 5.64, 43.72], [-1.83, 2.51, 43.72], [0.6, 3.7, 42.97], [-3.72, 4.45, 42.97], [-1.56, 4.07, 42.07], [-4.96, 5.26, 41.86], [-0.89, 6.04, 41.05], [-4.17, 6.86, 41.06], [-3.2, 4.48, 40.4], [0.09, 3.66, 40.4], [-1.07, 10.02, 39.6], [-2.53, 6.45, 39.38], [-4.69, 6.83, 38.48], [-0.37, 6.08, 38.48], [-2.82, 4.92, 37.64], [-2.22, 7.97, 37.66], [-0.11, 7.64, 36.83], [-1.56, 4.08, 36.56], [-2.35, 2.49, 35.78], [-0.79, 5.66, 35.74], [-1.75, 8.09, 35.02], [-3.37, 4.84, 35.01], [-2.6, 6.5, 34.28], [-1.13, 10.06, 34.22], [-1.34, 5.86, 33.11], [-1.97, 2.36, 33.21], [-1.55, 8.18, 53.48], [-5.47, 9.48, 53.48], [-3.51, 8.83, 52.47], [-6.92, 10.02, 52.5], [-2.78, 10.76, 51.69], [-6.18, 11.66, 51.69], [-5.11, 9.23, 50.86], [-1.9, 8.42, 50.86], [-5.94, 7.64, 50.12], [-4.48, 11.21, 49.89], [-6.62, 11.56, 49.03], [-2.34, 10.86, 49.04], [-4.75, 9.64, 48.21], [-4.21, 12.77, 48.21], [-6.91, 10.02, 47.31], [-3.5, 8.83, 47.1], [-4.29, 7.23, 46.29], [-2.72, 10.43, 46.3], [-6.61, 5.67, 45.64], [-5.26, 9.61, 45.64], [-4.48, 11.21, 44.84], [-5.93, 7.64, 44.63], [-3.23, 10.4, 43.72], [-3.77, 7.27, 43.72], [-1.34, 8.45, 42.97], [-5.67, 9.2, 42.97], [-3.5, 8.83, 42.07], [-6.91, 10.02, 41.86], [-2.83, 10.8, 41.05], [-6.12, 11.62, 41.06], [-5.15, 9.24, 40.4], [-1.86, 8.42, 40.4], [-5.94, 7.64, 39.6], [-4.48, 11.21, 39.38], [-6.64, 11.58, 38.48], [-2.31, 10.83, 38.48], [-4.77, 9.65, 37.71], [-4.18, 12.76, 37.65], [-4.95, 5.27, 36.87], [-3.52, 8.8, 36.65], [-4.28, 7.21, 35.81], [-2.75, 10.42, 35.86], [-6.57, 5.72, 35.03], [-5.3, 9.51, 35.18], [-4.45, 11.14, 34.5], [-5.93, 7.64, 34.22], [-3.25, 10.38, 33.32], [-3.88, 7.31, 33.22], [-6.42, 5.81, 53.48], [1.34, 7.1, 53.48], [-5.46, 13.59, 52.47], [-0.11, 7.64, 52.5], [-7.64, 8.38, 51.69], [-2.29, 2.14, 51.69], [1.7, 6.86, 50.86], [-6.76, 6.05, 50.86], [0.87, 5.26, 50.12], [-0.58, 1.69, 49.89], [0.19, 9.18, 49.03], [-7.2, 8.48, 49.04], [2.06, 7.27, 48.21], [-0.32, 3.26, 48.21], [-0.1, 7.64, 47.31], [-5.45, 13.59, 47.1], [-6.24, 11.99, 46.29], [-7.58, 8.05, 46.3], [0.2, 3.29, 45.64], [1.55, 7.23, 45.64], [-0.58, 1.69, 44.84], [0.88, 5.26, 44.63], [-8.1, 8.02, 43.72], [-5.72, 12.02, 43.72], [-6.21, 6.08, 42.97], [1.14, 6.83, 42.97], [-5.45, 13.59, 42.07], [-0.1, 7.64, 41.86], [-7.7, 8.42, 41.05], [-2.23, 2.1, 41.06], [1.66, 6.86, 40.4], [-6.72, 6.04, 40.4], [0.87, 5.26, 39.6], [-0.58, 1.69, 39.38], [0.17, 9.21, 38.48], [-7.18, 8.45, 38.48], [2.02, 7.3, 37.63], [-0.28, 3.23, 37.61], [-6.91, 10.02, 36.87], [-5.45, 13.6, 36.59], [-6.21, 11.99, 35.81], [-7.63, 8.06, 35.74], [0.2, 3.32, 34.93], [1.55, 7.19, 34.96], [-0.58, 1.69, 34.25], [0.9, 5.25, 34.11], [-8.03, 8.19, 33.09], [-5.73, 11.61, 33.29]], "relaxed_positions_A": [[-0.11, 0.2, 7.02], [-5.95, 8.42, 7.0], [-7.28, 9.61, 8.31], [-4.4, 10.61, 8.5], [1.49, 4.75, 8.21], [-5.9, 12.97, 9.65], [-0.03, 7.07, 9.76], [-7.28, 10.68, 11.25], [-4.42, 9.38, 11.35], [-5.85, 8.29, 12.66], [-2.94, 7.14, 12.68], [-0.01, 5.98, 12.7], [1.4, 4.88, 14.02], [-1.45, 3.6, 14.1], [-5.83, 7.17, 15.6], [-0.06, 1.31, 15.68], [-4.39, 9.55, 17.0], [1.44, 3.57, 17.02], [-1.47, 4.72, 17.04], [-0.06, 5.83, 18.36], [-5.83, 14.24, 18.44], [-4.37, 10.67, 19.94], [-7.35, 9.39, 20.02], [-0.01, 1.15, 21.34], [-5.86, 7.14, 21.36], [-5.85, 13.12, 21.38], [-1.51, 4.88, 22.7], [1.47, 3.6, 22.78], [0.01, 0.03, 24.28], [-5.89, 8.44, 24.36], [-7.31, 9.55, 25.68], [-4.4, 10.7, 25.7], [1.45, 4.72, 25.72], [-5.87, 12.96, 27.03], [0.06, 7.14, 27.11], [-7.3, 10.72, 28.6], [-4.46, 9.33, 28.7], [-5.81, 8.33, 30.21], [-2.93, 7.13, 30.1], [-0.03, 6.08, 29.88], [1.28, 5.04, 31.32], [-1.55, 3.9, 31.34], [-3.03, 7.34, 7.02], [-0.11, 8.42, 7.0], [-1.44, 9.61, 8.31], [-1.49, 3.48, 8.5], [-4.35, 4.75, 8.21], [-2.98, 5.84, 9.65], [-5.87, 7.07, 9.76], [-1.44, 10.68, 11.25], [-1.51, 2.25, 11.35], [-0.01, 8.29, 12.66], [2.9, 7.14, 12.68], [-5.85, 5.98, 12.7], [-4.43, 4.88, 14.02], [-4.37, 10.74, 14.1], [0.01, 7.17, 15.6], [-2.97, 8.44, 15.68], [-1.47, 2.42, 17.0], [-1.48, 10.7, 17.02], [-4.39, 11.85, 17.04], [-5.89, 5.83, 18.36], [-2.91, 7.1, 18.44], [-1.45, 3.54, 19.94], [-1.51, 9.39, 20.02], [-2.93, 8.29, 21.34], [-0.02, 7.14, 21.36], [-2.93, 5.98, 21.38], [-4.43, 12.01, 22.7], [-4.37, 3.6, 22.78], [-2.91, 7.17, 24.28], [-0.06, 8.44, 24.36], [-1.47, 9.55, 25.68], [-1.48, 3.57, 25.7], [-4.39, 4.72, 25.72], [-2.99, 5.84, 27.05], [-5.88, 7.09, 27.19], [-1.45, 10.66, 28.59], [-1.47, 2.28, 28.74], [-0.04, 8.32, 30.03], [-0.02, 0.23, 30.47], [-5.82, 6.08, 30.31], [-4.33, 4.72, 31.34], [-4.48, 10.91, 31.21], [0.37, 3.44, 53.39], [-3.54, 4.73, 53.39], [-1.58, 4.09, 52.38], [-4.99, 5.28, 52.41], [-0.85, 6.02, 51.6], [-4.25, 6.91, 51.6], [-3.18, 4.49, 50.77], [0.03, 3.68, 50.77], [-1.09, 10.03, 50.03], [-2.55, 6.46, 49.8], [-4.69, 6.81, 48.94], [-0.41, 6.11, 48.94], [-2.82, 4.9, 48.12], [-2.28, 8.03, 48.12], [-4.98, 5.28, 47.22], [-1.58, 4.09, 47.0], [-2.36, 2.49, 46.2], [-0.79, 5.68, 46.21], [-1.76, 8.06, 45.55], [-3.34, 4.87, 45.55], [-2.55, 6.46, 44.75], [-1.09, 10.03, 44.53], [-1.3, 5.65, 43.63], [-1.85, 2.52, 43.63], [0.59, 3.71, 42.88], [-3.74, 4.46, 42.88], [-1.57, 4.09, 41.98], [-4.98, 5.27, 41.76], [-0.9, 6.06, 40.96], [-4.19, 6.87, 40.96], [-3.22, 4.49, 40.31], [0.07, 3.68, 40.31], [-1.09, 10.03, 39.51], [-2.55, 6.46, 39.29], [-4.71, 6.84, 38.39], [-0.39, 6.09, 38.39], [-2.85, 4.93, 37.63], [-2.23, 7.97, 37.62], [-0.13, 7.65, 36.69], [-1.59, 4.09, 36.54], [-2.4, 2.52, 35.76], [-0.77, 5.64, 35.75], [-1.74, 8.09, 34.96], [-3.4, 4.85, 35.02], [-2.63, 6.49, 34.19], [-1.14, 10.1, 34.13], [-1.28, 5.81, 33.17], [-1.95, 2.37, 33.21], [-1.57, 8.2, 53.39], [-5.48, 9.49, 53.39], [-3.53, 8.84, 52.38], [-6.93, 10.03, 52.41], [-2.8, 10.77, 51.6], [-6.2, 11.67, 51.6], [-5.13, 9.25, 50.77], [-1.92, 8.44, 50.77], [-5.95, 7.65, 50.03], [-4.49, 11.22, 49.8], [-6.63, 11.57, 48.94], [-2.36, 10.87, 48.94], [-4.77, 9.66, 48.12], [-4.22, 12.79, 48.12], [-6.92, 10.03, 47.22], [-3.52, 8.84, 47.0], [-4.31, 7.25, 46.2], [-2.73, 10.44, 46.21], [-6.62, 5.68, 45.55], [-5.28, 9.62, 45.55], [-4.49, 11.22, 44.75], [-5.95, 7.65, 44.53], [-3.25, 10.41, 43.63], [-3.79, 7.28, 43.63], [-1.36, 8.47, 42.88], [-5.68, 9.22, 42.88], [-3.52, 8.84, 41.98], [-6.93, 10.03, 41.76], [-2.85, 10.81, 40.96], [-6.14, 11.63, 40.96], [-5.17, 9.25, 40.31], [-1.88, 8.44, 40.31], [-5.95, 7.65, 39.51], [-4.49, 11.22, 39.29], [-6.66, 11.6, 38.39], [-2.33, 10.85, 38.39], [-4.78, 9.67, 37.66], [-4.19, 12.77, 37.62], [-4.96, 5.28, 36.75], [-3.54, 8.81, 36.58], [-4.31, 7.23, 35.77], [-2.73, 10.41, 35.83], [-6.53, 5.72, 35.0], [-5.35, 9.51, 35.13], [-4.46, 11.15, 34.45], [-5.93, 7.64, 34.14], [-3.25, 10.37, 33.32], [-3.93, 7.3, 33.19], [-6.44, 5.82, 53.39], [1.33, 7.11, 53.39], [-5.47, 13.6, 52.38], [-0.12, 7.65, 52.41], [-7.66, 8.39, 51.6], [-2.31, 2.16, 51.6], [1.68, 6.87, 50.77], [-6.78, 6.06, 50.77], [0.86, 5.27, 50.03], [-0.6, 1.71, 49.8], [0.18, 9.19, 48.94], [-7.22, 8.49, 48.94], [2.04, 7.28, 48.12], [-0.33, 3.27, 48.12], [-0.12, 7.65, 47.22], [-5.47, 13.6, 47.0], [-6.26, 12.0, 46.2], [-7.6, 8.06, 46.21], [0.19, 3.3, 45.55], [1.53, 7.25, 45.55], [-0.6, 1.71, 44.75], [0.86, 5.27, 44.53], [-8.11, 8.03, 43.63], [-5.74, 12.04, 43.63], [-6.22, 6.09, 42.88], [1.13, 6.84, 42.88], [-5.47, 13.6, 41.98], [-0.12, 7.65, 41.76], [-7.71, 8.44, 40.96], [-2.25, 2.11, 40.96], [1.64, 6.87, 40.31], [-6.74, 6.06, 40.31], [0.86, 5.28, 39.51], [-0.6, 1.71, 39.29], [0.15, 9.22, 38.39], [-7.2, 8.47, 38.39], [2.0, 7.31, 37.61], [-0.31, 3.23, 37.59], [-6.95, 10.02, 36.74], [-5.48, 13.6, 36.56], [-6.23, 12.01, 35.79], [-7.64, 8.04, 35.72], [0.25, 3.31, 34.93], [1.51, 7.2, 34.96], [-0.56, 1.67, 34.21], [0.86, 5.26, 34.07], [-8.02, 8.17, 33.07], [-5.74, 11.65, 33.28]], "largest_force_eV_per_A": 0.024}, "notes_on_the_results": {"warnings": ["The slab of Sr₃P₄ carries a field, by which its levels are put 0.13 eV higher at the interface than in its middle. The values are less sure for that.", "In the slab of LuNbO₄, the elements' potentials have shifted from the bulk's by amounts that differ by 0.61 eV, and their mean places its edges."]}, "run_times": ["structure search with the learned potential PET-MAD and D3 (228 atoms): 347 s on 16 vCPUs (AMD EPYC).", "r²SCAN+rVV10 potentials and edges of a bulk crystal in our DFT code (14 atoms): 8 s on 16 vCPUs (AMD EPYC).", "HSE06 band edges of a bulk crystal in our DFT code (14 atoms): 17 s on 16 vCPUs (AMD EPYC).", "r²SCAN+rVV10 potentials and edges of a bulk crystal in our DFT code (12 atoms): 8 s on 16 vCPUs (AMD EPYC).", "HSE06 band edges of a bulk crystal in our DFT code (12 atoms): 42 s on 16 vCPUs (AMD EPYC).", "r²SCAN+rVV10 relaxation of a slab in our DFT code, 3 runs (144 to 228 atoms): 1,997 to 9,020 s each on 16 vCPUs (Intel Xeon).", "r²SCAN+rVV10 single point of a slab in our DFT code, 2 runs (144 to 228 atoms): 408 to 4,006 s each on 16 vCPUs (Intel Xeon).", "r²SCAN+rVV10 relaxation of a slab in our DFT code (84 atoms): 91 s on 16 vCPUs (Intel Xeon).", "r²SCAN+rVV10 single point of a slab in our DFT code (84 atoms): 107 s on 16 vCPUs (Intel Xeon)."]}